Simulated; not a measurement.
{"material": "Imma Zn₂SnO₄(010) [spinel (110)] on F-43m CdSe(110)", "family": "junctions of semiconductors and insulators", "design": {"substrate": "CdSe F-43m", "film": "Zn2SnO4", "fit": 1}, "method": "One abrupt interface between two stoichiometric slabs in vacuum, at 0 K, with the film strained to the substrate. Indices are on the axes of each space group's standard setting. Each crystal was relaxed beforehand in r²SCAN+rVV10 in VASP. The learned potential PET-MAD ranked its faces and endings, and with D3 chose the arrangement, and but for magnetic metals and some other magnets set the film's thinning and inner displacements and each slab's far face, which DFT holds as they are. r²SCAN+rVV10 in our DFT code (PAW, 480 eV, dipole correction) relaxed up to 6 Å on each side of the interface, and the same atoms of each slab alone, for up to three pairs of endings. The values are those of the pair with the highest work of separation less the cost of its two cuts, which is the potential's less what the bare slabs gain in DFT. Band edges are those of the unstrained bulk crystals in HSE06, plus any spin–orbit shift from r²SCAN in VASP, lined up by the atoms' potentials in each slab's middle, and followed to the interface along any field there.", "check_against_measurements": {"summary": "The valence offsets were compared with published measurements on 103 pairs, whatever face was measured, and the conduction offsets on 40, many of them derived from measured gaps. They were 0.91 and 0.93 eV off (root mean square). Half of the valence offsets were within 0.38 eV, but 19 missed by over 1 eV, and the worst by 3.9 eV. Sorted afterwards, those with a face that is said to be made neutral by a partly filled plane, or with a warning of a field, did no better than predicting no change, and those with a gap of over 6 eV were about 1.2 eV off. The work and the dipole are unchecked. About a fifth of the library was added after this comparison: most of its magnets, ordered alloys and semimetals, every crystal of over 24 atoms, and those with Pr, Nd or a noble gas.", "properties": {"valence offset": {"bar": "missed, with a mean error in a change of 0.92 eV, against a bar of 0.35 and 1.76 for predicting no change", "least_change_taken_as_resolved": "0.95 eV"}, "conduction offset": {"bar": "missed, with a mean error in a change of 0.70 eV, against a bar of 0.35 and 1.42 for predicting no change", "least_change_taken_as_resolved": "0.95 eV"}}}, "known_limit": "Our DFT code often warns that a k-mesh, which is shifted off Γ, lacks the crystal's symmetry. For 107 bulk crystals with that warning, the HSE06 gaps were within 0.1 eV of VASP's. Its effect on the slabs is untested.", "warnings": ["Zn₂SnO₄ is a small ordered cell, which stands for a crystal whose mixed atoms are usually disordered. Its gap and band edges may differ from a random one's by a few tenths of an eV.", "Nothing tests how far the two crystals would react in time, or whether this interface could be grown. Other faces, endings or oxygen contents can give very different values."], "substrate": {"formula": "CdSe", "space_group": "F-43m", "lattice_lengths_A": [6.111, 6.111, 6.111], "face": "(110)", "cells_in_the_ending": 1, "outer_planes_before_relaxing": "CdSe, CdSe at 2.2 Å", "on_the_relaxed_bare_face": "each element's outermost atom lies at a depth of 0.0 Å for Se and 0.7 Å for Cd", "hse06_gap_eV": 1.39, "r2scan_rvv10_gap_without_spin_orbit_coupling_eV": 1.01, "spin_orbit_coupling_included": true, "bare_ionisation_energy_eV": 6.18, "bare_electron_affinity_eV": 4.79}, "film": {"formula": "Zn2SnO4", "space_group": "Imma", "lattice_lengths_A": [5.984, 6.236, 8.66], "face": "(010)", "cells_in_the_ending": 1, "outer_planes_before_relaxing": "Sn₂O₄, Zn₄O₄ at 1.7 Å", "on_the_relaxed_bare_face": "each element's outermost atom lies at a depth of 0.0 Å for O, 0.2 Å for Sn and 1.5 Å for Zn", "note": "The lattice lengths are the unstrained crystal's, and the bare levels the strained film's.", "hse06_gap_eV": 2.82, "r2scan_rvv10_gap_without_spin_orbit_coupling_eV": 1.53, "spin_orbit_coupling_included": true, "bare_ionisation_energy_eV": 7.08, "bare_electron_affinity_eV": 4.26}, "fit": "1 cell of Zn₂SnO₄(010) on 2 of CdSe(110), with [100] along [001], in 52.8 Å² and 156 atoms; the film is strained by +2.1% and −0.2% in the plane and −0.4% along its normal", "values": {"valence_offset_eV": -1.15, "conduction_offset_eV": 0.28, "work_of_separation_J_per_m2": 1.21, "shortest_distance_across_A": 2.24, "interface_dipole_eV": -0.25, "alignment": "straddling (type I), with the lower conduction edge in CdSe and the higher valence edge in CdSe"}, "standard_errors": {}, "definitions": {"valence_offset_eV": "The film's valence edge less the substrate's.", "conduction_offset_eV": "The film's conduction edge less the substrate's.", "work_of_separation_J_per_m2": "The energy to part the interface into two relaxed slabs, with the film still strained.", "shortest_distance_across_A": "The shortest distance between an atom of the substrate and one of the film.", "interface_dipole_eV": "How far joining raises the film's levels against the substrate's, from where a common vacuum level puts them."}, "search": ["the learned potential PET-MAD, with D3's dispersion, relaxed 32 placings of 2 pairs of endings, and has a work of separation of 1.20 J/m² for this one", "CdSe ends, before relaxing and in one cell of its face, in CdSe, CdSe at 2.2 Å", "Zn₂SnO₄ ends, before relaxing and in one cell of its face, in Sn₂O₄, Zn₄O₄ at 1.7 Å", "Zn₂SnO₄'s indices are on its ordered cell's axes, and its (010) is the (110) face of its parent spinel"], "other_endings": ["in the same DFT with Zn₂SnO₄ ending in Zn₄O₄, Sn₂O₄ at 1.6 Å, which ranks 0.37 J/m² behind: valence offset −0.86 eV, conduction offset +0.56 eV, dipole +0.09 eV and work of separation 0.84 J/m², with a bare ionisation energy of 7.13 eV for Zn₂SnO₄ and O–Cd nearest across (its joined cell's furthest atom, of Zn, moved 0.76 Å)"], "bonding": "shortest distance across 2.24 Å (O–Cd, the film's atom first); contacts within 1.17 times their covalent radii and 0.7 Å of both atoms' shortest: O–Cd 7.6 per nm² at 2.24–2.32 Å, Sn–Se 3.8 per nm² at 2.54–2.66 Å", "structure": {"cell_A": [[0.0, 6.111, 0.0], [-8.642, 0.0, 0.0], [0.0, 0.0, 60.48]], "symbols": "Cd Se Cd Se Cd Se Cd Se Cd Se Cd Se Cd Se Cd Se Cd Se Cd Se Cd Se Cd Se Cd Se Cd Se Cd Se Cd Se Cd Se Cd Se Cd Se Cd Se Cd Se Cd Se Zn Zn Zn Zn O O O O O O Sn Sn O O Zn Zn Zn Zn O O O O O O Sn Sn O O Zn Zn Zn Zn O O O O O O Sn Sn O O Zn Zn Zn Zn O O O O O O Sn Sn O O Zn Zn Zn Zn O O O O O O Sn Sn O O Zn Zn Zn Zn O O O O O O Sn Sn O O Zn Zn Zn Zn O O O O O O Sn Sn O O Zn Zn Zn Zn O O O O O O Sn Sn O O", "substrate_atoms": 44, "positions_from_the_learned_potential_A": [[-4.32, 0.48, 7.54], [-2.15, 1.69, 6.81], [-2.16, 3.07, 9.03], [-4.32, 4.6, 9.2], [-4.32, 0.04, 11.36], [-2.16, 1.57, 11.27], [-2.16, 3.06, 13.47], [-4.32, 4.58, 13.47], [-4.32, 0.0, 15.63], [-2.16, 1.53, 15.63], [-2.16, 3.06, 17.79], [-4.32, 4.58, 17.79], [-4.32, 0.0, 19.95], [-2.16, 1.53, 19.95], [-2.16, 3.06, 22.11], [-4.32, 4.58, 22.11], [-4.39, 6.08, 24.3], [-2.17, 1.41, 24.16], [-2.2, 3.03, 26.17], [-4.27, 4.59, 26.46], [-4.01, 6.02, 28.77], [-2.07, 1.7, 28.44], [-8.64, 0.48, 7.54], [-6.48, 1.69, 6.81], [-6.48, 3.07, 9.03], [-8.64, 4.6, 9.2], [-8.64, 0.04, 11.36], [-6.48, 1.57, 11.27], [-6.48, 3.06, 13.47], [0.0, 4.58, 13.47], [0.0, 0.0, 15.63], [-6.48, 1.53, 15.63], [-6.48, 3.06, 17.79], [0.0, 4.58, 17.79], [0.0, 0.0, 19.95], [-6.48, 1.53, 19.95], [-6.48, 3.06, 22.11], [0.0, 4.58, 22.11], [-8.58, 6.09, 24.3], [-6.49, 1.58, 24.3], [-6.49, 3.19, 26.46], [-0.08, 4.56, 26.46], [-0.17, 5.91, 28.77], [-6.43, 1.02, 28.05], [-8.59, 2.4, 53.43], [-8.59, 5.45, 53.43], [-2.83, 0.87, 53.24], [-5.7, 3.92, 53.24], [-6.66, 2.35, 53.67], [-1.87, 2.44, 53.67], [-6.66, 5.49, 53.67], [-1.87, 5.41, 53.67], [-0.08, 3.92, 52.15], [-8.45, 0.87, 52.15], [-2.15, 3.92, 52.31], [-6.38, 0.87, 52.31], [-4.18, 3.92, 52.11], [-4.35, 0.87, 52.11], [-4.26, 5.45, 50.61], [-4.26, 2.4, 50.61], [-7.55, 3.92, 50.57], [-0.98, 0.87, 50.57], [-2.16, 5.33, 50.66], [-6.37, 5.57, 50.66], [-2.16, 2.51, 50.66], [-6.37, 2.28, 50.66], [-4.38, 0.87, 49.2], [-4.15, 3.92, 49.2], [-6.43, 0.87, 49.11], [-2.1, 3.92, 49.11], [-8.47, 0.87, 49.0], [-0.06, 3.92, 49.0], [-8.59, 2.4, 47.56], [-8.59, 5.45, 47.56], [-3.31, 0.88, 47.56], [-5.22, 3.92, 47.56], [-6.43, 2.29, 47.56], [-2.1, 2.51, 47.56], [-6.43, 5.57, 47.56], [-2.1, 5.34, 47.56], [-0.06, 3.92, 46.12], [-8.47, 0.87, 46.12], [-2.1, 3.92, 46.01], [-6.42, 0.87, 46.01], [-4.15, 3.93, 45.9], [-4.38, 0.87, 45.9], [-4.26, 5.45, 44.46], [-4.27, 2.4, 44.46], [-7.63, 3.93, 44.46], [-0.9, 0.86, 44.46], [-2.11, 5.34, 44.46], [-6.42, 5.56, 44.46], [-2.11, 2.51, 44.46], [-6.42, 2.28, 44.46], [-4.38, 0.87, 43.02], [-4.15, 3.93, 43.02], [-6.43, 0.87, 42.9], [-2.1, 3.92, 42.9], [-8.47, 0.87, 42.79], [-0.06, 3.92, 42.79], [-8.59, 2.4, 41.35], [-8.59, 5.45, 41.35], [-3.31, 0.88, 41.35], [-5.22, 3.92, 41.35], [-6.43, 2.29, 41.35], [-2.1, 2.51, 41.35], [-6.43, 5.57, 41.35], [-2.1, 5.34, 41.35], [-0.06, 3.92, 39.91], [-8.47, 0.87, 39.91], [-2.1, 3.92, 39.8], [-6.42, 0.87, 39.8], [-4.15, 3.93, 39.69], [-4.38, 0.87, 39.69], [-4.26, 5.45, 38.25], [-4.27, 2.4, 38.24], [-7.63, 3.93, 38.25], [-0.9, 0.86, 38.25], [-2.11, 5.34, 38.24], [-6.42, 5.56, 38.25], [-2.11, 2.51, 38.25], [-6.42, 2.28, 38.24], [-4.38, 0.87, 36.8], [-4.15, 3.93, 36.8], [-6.43, 0.87, 36.69], [-2.1, 3.92, 36.69], [-8.47, 0.87, 36.58], [-0.06, 3.92, 36.58], [-8.57, 2.41, 35.14], [-8.58, 5.45, 35.17], [-3.29, 0.87, 35.17], [-5.21, 3.93, 35.13], [-6.41, 2.28, 35.15], [-2.11, 2.53, 35.12], [-6.42, 5.55, 35.15], [-2.1, 5.35, 35.15], [-0.06, 3.93, 33.69], [-8.44, 0.86, 33.77], [-2.1, 3.96, 33.58], [-6.41, 0.86, 33.61], [-4.16, 3.93, 33.4], [-4.37, 0.83, 33.53], [-4.17, 5.48, 31.92], [-4.25, 2.35, 32.18], [-7.68, 4.08, 32.01], [-0.94, 0.76, 32.19], [-2.08, 5.29, 32.05], [-6.44, 5.65, 31.98], [-2.14, 2.45, 32.08], [-6.44, 2.45, 32.14], [-4.54, 1.02, 30.73], [-3.74, 4.31, 30.19], [-6.57, 1.15, 30.58], [-1.92, 3.53, 30.38], [-8.54, 1.06, 30.61], [-0.07, 4.18, 30.28]], "relaxed_positions_A": [[-4.32, 0.48, 7.54], [-2.15, 1.69, 6.81], [-2.16, 3.07, 9.03], [-4.32, 4.6, 9.2], [-4.32, 0.04, 11.36], [-2.16, 1.57, 11.27], [-2.16, 3.06, 13.47], [-4.32, 4.58, 13.47], [-4.32, 0.0, 15.63], [-2.16, 1.53, 15.63], [-2.16, 3.06, 17.79], [-4.32, 4.58, 17.79], [-4.32, 0.0, 19.95], [-2.16, 1.53, 19.95], [-2.16, 3.06, 22.11], [-4.32, 4.58, 22.11], [-4.39, 6.08, 24.29], [-2.17, 1.4, 24.15], [-2.2, 3.02, 26.16], [-4.27, 4.59, 26.46], [-4.01, 6.02, 28.76], [-2.08, 1.7, 28.45], [-8.64, 0.48, 7.54], [-6.48, 1.69, 6.81], [-6.48, 3.07, 9.03], [-8.64, 4.6, 9.2], [-8.64, 0.04, 11.36], [-6.48, 1.57, 11.27], [-6.48, 3.06, 13.47], [0.0, 4.58, 13.47], [0.0, 0.0, 15.63], [-6.48, 1.53, 15.63], [-6.48, 3.06, 17.79], [0.0, 4.58, 17.79], [0.0, 0.0, 19.95], [-6.48, 1.53, 19.95], [-6.48, 3.06, 22.11], [0.0, 4.58, 22.11], [-8.58, 6.09, 24.3], [-6.49, 1.58, 24.3], [-6.49, 3.19, 26.45], [-0.08, 4.56, 26.46], [-0.17, 5.92, 28.77], [-6.43, 1.03, 28.05], [-8.59, 2.39, 53.43], [-8.59, 5.45, 53.43], [-2.83, 0.86, 53.24], [-5.7, 3.92, 53.25], [-6.66, 2.35, 53.67], [-1.87, 2.43, 53.67], [-6.66, 5.49, 53.67], [-1.87, 5.41, 53.67], [-0.08, 3.92, 52.15], [-8.45, 0.86, 52.15], [-2.15, 3.92, 52.31], [-6.38, 0.86, 52.31], [-4.18, 3.92, 52.11], [-4.35, 0.86, 52.11], [-4.26, 5.45, 50.61], [-4.26, 2.39, 50.61], [-7.55, 3.92, 50.57], [-0.98, 0.87, 50.57], [-2.16, 5.33, 50.66], [-6.37, 5.57, 50.66], [-2.16, 2.51, 50.66], [-6.37, 2.27, 50.66], [-4.38, 0.87, 49.2], [-4.15, 3.92, 49.2], [-6.43, 0.87, 49.12], [-2.1, 3.92, 49.12], [-8.47, 0.87, 49.0], [-0.06, 3.92, 49.0], [-8.59, 2.4, 47.56], [-8.59, 5.45, 47.56], [-3.31, 0.87, 47.56], [-5.22, 3.91, 47.56], [-6.43, 2.28, 47.56], [-2.1, 2.5, 47.56], [-6.43, 5.56, 47.56], [-2.1, 5.33, 47.56], [-0.06, 3.92, 46.12], [-8.47, 0.87, 46.12], [-2.1, 3.92, 46.01], [-6.42, 0.87, 46.01], [-4.15, 3.92, 45.9], [-4.38, 0.86, 45.9], [-4.26, 5.45, 44.46], [-4.27, 2.39, 44.46], [-7.63, 3.93, 44.46], [-0.9, 0.86, 44.46], [-2.11, 5.34, 44.46], [-6.42, 5.56, 44.46], [-2.11, 2.51, 44.46], [-6.42, 2.28, 44.46], [-4.38, 0.87, 43.02], [-4.15, 3.92, 43.02], [-6.43, 0.87, 42.9], [-2.1, 3.92, 42.9], [-8.47, 0.87, 42.79], [-0.06, 3.92, 42.79], [-8.59, 2.4, 41.35], [-8.59, 5.45, 41.35], [-3.31, 0.87, 41.35], [-5.22, 3.91, 41.35], [-6.43, 2.28, 41.35], [-2.1, 2.5, 41.35], [-6.43, 5.56, 41.35], [-2.1, 5.33, 41.35], [-0.06, 3.92, 39.91], [-8.47, 0.87, 39.91], [-2.1, 3.92, 39.8], [-6.42, 0.87, 39.8], [-4.15, 3.92, 39.69], [-4.38, 0.86, 39.69], [-4.26, 5.45, 38.25], [-4.27, 2.39, 38.25], [-7.63, 3.93, 38.25], [-0.9, 0.86, 38.25], [-2.11, 5.34, 38.25], [-6.42, 5.56, 38.25], [-2.11, 2.51, 38.25], [-6.42, 2.28, 38.25], [-4.38, 0.87, 36.81], [-4.15, 3.92, 36.81], [-6.43, 0.87, 36.69], [-2.1, 3.92, 36.69], [-8.47, 0.87, 36.58], [-0.06, 3.92, 36.58], [-8.57, 2.41, 35.14], [-8.58, 5.44, 35.17], [-3.28, 0.87, 35.17], [-5.22, 3.92, 35.12], [-6.41, 2.28, 35.15], [-2.11, 2.53, 35.13], [-6.42, 5.55, 35.15], [-2.11, 5.34, 35.16], [-0.07, 3.94, 33.7], [-8.44, 0.86, 33.78], [-2.11, 3.96, 33.58], [-6.41, 0.86, 33.61], [-4.16, 3.94, 33.4], [-4.38, 0.84, 33.53], [-4.16, 5.48, 31.91], [-4.24, 2.35, 32.18], [-7.68, 4.08, 32.02], [-0.95, 0.76, 32.19], [-2.08, 5.3, 32.06], [-6.44, 5.65, 31.98], [-2.14, 2.45, 32.08], [-6.44, 2.45, 32.15], [-4.54, 1.01, 30.73], [-3.73, 4.31, 30.19], [-6.57, 1.14, 30.59], [-1.92, 3.53, 30.38], [-8.54, 1.05, 30.61], [-0.06, 4.17, 30.28]], "largest_force_eV_per_A": 0.051}, "run_times": ["structure search with the learned potential PET-MAD and D3 (156 atoms): 448 s on 16 vCPUs (Intel Xeon).", "r²SCAN+rVV10 potentials and edges of a bulk crystal in our DFT code, 2 runs (2 to 14 atoms): 6 to 10 s each on 16 vCPUs (AMD EPYC, Intel Xeon).", "HSE06 band edges of a bulk crystal in our DFT code, 2 runs (2 to 14 atoms): 11 to 15 s each on 16 vCPUs (AMD EPYC, Intel Xeon).", "r²SCAN+rVV10 relaxation of a slab in our DFT code, 5 runs (44 to 156 atoms): 26 to 611 s each on 16 vCPUs (AMD EPYC, Intel Xeon).", "r²SCAN+rVV10 single point of a slab in our DFT code, 5 runs (44 to 156 atoms): 95 to 576 s each on 16 vCPUs (AMD EPYC, Intel Xeon)."]}